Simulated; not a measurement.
{"formula": "Y2Ni3AgGe4", "space_group": "P-4m2", "property": "plasma frequency and Fermi velocity", "method": {"name": "r²SCAN", "program": "The DFT code and BoltzTraP2 26.3.1", "known_error": "In our tests on 28 metals, its plasma frequencies missed the measured ones by 13% in the median and were mostly too high, most of all in the magnets Fe and FeSn, at 1.7 and 2.6 times the measured."}, "notes": ["BoltzTraP2 interpolated the bands from 312 irreducible k-points. The sums over the Fermi surface are at 300 K, without spin–orbit coupling. The plasma frequency is Drude's, unscreened. All electrons are taken to have one mean free path λ, which isn't calculated. Correlations that make electrons heavier are left out."], "structure": {"cell": {"a": 4.11, "c": 9.842}, "sites": [["Y", "2g", 0, 0.5, 0.2582], ["Ni", "1a", 0, 0, 0], ["Ni", "2g", 0, 0.5, 0.6169], ["Ag", "1b", 0.5, 0.5, 0], ["Ge", "1c", 0.5, 0.5, 0.5], ["Ge", "1d", 0, 0, 0.5], ["Ge", "2g", 0, 0.5, 0.8514]], "relaxed_in": "r²SCAN", "starting_structure": "a guess, made by putting other elements into a known structure and scaling its cell"}, "values": {"plasma_frequency_eV": 4.93, "rms_fermi_velocity_1e5_m_per_s": 6.19, "resistivity_times_mean_free_path_1e-16_ohm_m2": 12.8, "lowest_plasma_frequency_eV": 4.12, "highest_plasma_frequency_eV": 5.29, "resistivity_times_mean_free_path_along_best_axis_1e-16_ohm_m2": 10.9, "resistivity_times_mean_free_path_along_worst_axis_1e-16_ohm_m2": 19.9}, "ground_state": {"method": "r²SCAN", "program": "dft", "energy_above_hull_meV_per_atom": 46, "magnetic_order": "none"}, "notes_on_the_results": {"notes": ["The plasma frequency is 5.29 eV in the ab plane and 4.12 along c, with a root mean square of 4.93. On their own k-mesh, these sums have 0.40 states per eV and atom at the Fermi level.", "The resistivity times λ is 10.9 × 10⁻¹⁶ Ω m² in the ab plane and 19.9 along c, with a harmonic mean of 12.8."]}, "run_times": {"this_property": ["r²SCAN single point with band energies (10 atoms, 256 k-points, bands at 56 k-points): 23 s on 4 vCPUs (AMD EPYC).", "r²SCAN single point with band energies, 4 runs (10 atoms, 256 k-points): from 11 s (bands at 135 k-points) to 56 s (bands at 320 k-points) on 16 vCPUs, summing to 1.9 min.", "BoltzTraP2, band interpolation and Boltzmann transport, 3 runs (10 atoms, 6 bands): from 5 s (56 irreducible k-points) to 7 s (312 irreducible k-points) on 4 vCPUs (AMD EPYC), summing to 19 s.", "Together these used 33 vCPU-minutes."]}}